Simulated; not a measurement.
{"formula": "FrCuPaSe3", "space_group": "Cmcm", "property": "orbital make-up of the electronic states", "method": {"name": "r²SCAN+rVV10, with Löwdin's projections of the states", "program": "our DFT code", "known_error": "In our tests on 61 crystals, our DFT code and VASP agreed within 0.05 eV on a centre and 1 point on a share nine times in ten, but another choice of orbitals often changes a share by 10 to 60% of itself, and typically moves a centre by 0.1 eV, or by 0.3 for an early metal's d and 0.7 for a metal's p."}, "notes": ["Our DFT code projects the states on free atoms' orbitals, made orthogonal by Löwdin's method, and our own script averages over energy, so counts and shares are approximate.", "A shell's centre is the mean energy of the middle 80% of its filled states, over all its element's atoms, and its marks are the means around their 10% and 90% points. Its count includes its share of the bonds, so a formally empty shell has one too.", "Energies are from the valence-band top, and states are counted down to −12 eV, or −17 for Pa 6d and Se 4p. A shell may have gaps between its marks, so its centre is a mean and needn't be a level. Weight in a distant band can pull a mark far out, and the centre too.", "In reality the 5f states of Pa are much changed by spin–orbit coupling and by correlation, which are left out, so their figures are only a rough guide.", "The shares of the highest filled and the lowest empty state are means over any states that are degenerate with them. Those within 0.3 eV can differ, since a flatter band nearby can outweigh that state.", "The rest of the states lies in shells that aren't named, such as most elements' outer s, or in no orbital, as between the atoms. Most metals' empty p shells aren't projected on, so their neighbours' counts and shares take in part of that weight.", "The d shell of Pa is wide enough to take in part of the neighbours' states, so its weight in the filled states can be too high.", "These states are calculated without spin–orbit coupling, which would split Se 4p.", "The remaining notes are on the crystal's structure and ground state.", "Nearly all the compounds of Fr from which the hull is built are copies of like elements' compounds, so a missing competing phase is likelier than usual.", "Few compounds of Pa have been made, so a missing competing phase is likelier than usual.", "A partly filled 5f shell has several states in r²SCAN, and a calculation can end in one that is up to 0.1 eV per atom above the lowest, with another gap and another ranking of the magnetic orders.", "r²SCAN puts the filled 5f levels of protactinium too high and the empty ones too low, so the real gap may be much wider than r²SCAN's.", "With spin–orbit coupling a gap in r²SCAN+rVV10 is usually too narrow, so it needn't be nearer the real one than the gap without.", "r²SCAN+rVV10 can choose the wrong magnetic order, or give one to a crystal that really has none."], "caution": "The crystal's structure or ground state is in some doubt; see the notes after the results.", "structure": {"cell": {"a": 4.169, "b": 16.046, "c": 10.808}, "sites": [["Fr", "4c", 0, 0.2589, 0.25], ["Cu", "4c", 0, 0.5336, 0.25], ["Pa", "4a", 0, 0, 0], ["Se", "4c", 0, 0.9458, 0.25], ["Se", "8f", 0, 0.3836, 0.5604]], "relaxed_in": "r²SCAN+rVV10", "starting_structure": "a guess, made by putting other elements into another crystal's structure, with its cell estimated from like compounds, by learned potentials and a fit to DFT's volumes"}, "values": {"filled_shells": {"Cu 3d": {"electrons_per_atom": 9.7, "centre_eV": -2.72, "lower_mark_eV": -4.0, "upper_mark_eV": -1.6}, "Pa 6d": {"electrons_per_atom": 2.5, "centre_eV": null, "lower_mark_eV": null, "upper_mark_eV": -2.2}, "Pa 5f": {"electrons_per_atom": 1.9, "centre_eV": -1.02, "lower_mark_eV": -3.5, "upper_mark_eV": 0.0}, "Se 4p": {"electrons_per_atom": 4.6, "centre_eV": -3.47, "lower_mark_eV": -5.0, "upper_mark_eV": -1.8}}, "shares_within_0.3_eV_of_the_valence_band_top_percent": {"Pa 5f": 97, "Cu 3d": 1, "Se 4p": 1}, "shares_within_0.3_eV_of_the_conduction_band_bottom_percent": {"Pa 5f": 75, "Pa 6d": 12, "Se 4p": 5, "Cu 3d": 1, "the rest": 7}, "shares_of_the_highest_filled_state_percent": {"Pa 5f": 97, "Cu 3d": 2, "Se 4p": 1}, "shares_of_the_lowest_empty_state_percent": {"Pa 5f": 75, "Pa 6d": 16, "Se 4p": 3, "Cu 3d": 1, "the rest": 4}}, "ground_state": {"method": "r²SCAN+rVV10", "program": "our DFT code", "energy_above_hull_meV_per_atom": 0, "magnetic_order": "antiferromagnetic"}, "notes_on_the_results": {"notes": ["Part of Pa 6d lies far down, among the s bands, which pull its lower mark down to −13.5 eV, and can pull its centre too, which comes out at −5.04 eV, so neither is given as a value.", "The remaining notes are on the crystal's structure and ground state.", "The ground state's moments on protactinium are the spins alone, without the orbital moments that spin–orbit coupling brings. The real moments on protactinium, and their order, may be quite different, or they may vanish.", "The ground state's band edges weren't searched for again with spin–orbit coupling, so its gap with that may be too wide."]}, "run_times": {"this_property": ["Our DFT code, r²SCAN+rVV10 single point with density of states (24 atoms, 48 k-points, 245-point k-mesh for the density of states, spin-polarised): 15 min on 32 vCPUs (Intel Xeon)."]}}